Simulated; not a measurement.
{"material": "P6₃/mmc BN(0001) on P6₃/mmc Na₃Sb(0001)", "family": "junctions of semiconductors and insulators", "design": {"substrate": "Na3Sb", "film": "BN", "fit": 1}, "method": "One abrupt interface between two stoichiometric slabs in vacuum, at 0 K, with the film strained to the substrate. Indices are on the axes of each space group's standard setting. Each crystal was relaxed beforehand in r²SCAN+rVV10 in VASP. The learned potential PET-MAD ranked its faces and endings, and with D3 chose the arrangement, and but for magnetic metals and some other magnets set the film's thinning and inner displacements and each slab's far face, which DFT holds as they are. r²SCAN+rVV10 in our DFT code (PAW, 480 eV, dipole correction) relaxed up to 6 Å on each side of the interface, and the same atoms of each slab alone, for up to three pairs of endings. The values are those of the pair with the highest work of separation less the cost of its two cuts, which is the potential's less what the bare slabs gain in DFT. Band edges are those of the unstrained bulk crystals in HSE06, plus any spin–orbit shift from r²SCAN in VASP, lined up by the atoms' potentials in each slab's middle, and followed to the interface along any field there.", "check_against_measurements": {"summary": "The valence offsets were compared with published measurements on 103 pairs, whatever face was measured, and the conduction offsets on 40, many of them derived from measured gaps. They were 0.91 and 0.93 eV off (root mean square). Half of the valence offsets were within 0.38 eV, but 19 missed by over 1 eV, and the worst by 3.9 eV. Sorted afterwards, those with a face that is said to be made neutral by a partly filled plane, or with a warning of a field, did no better than predicting no change, and those with a gap of over 6 eV were about 1.2 eV off. The work and the dipole are unchecked. About a fifth of the library was added after this comparison: most of its magnets, ordered alloys and semimetals, every crystal of over 24 atoms, and those with Pr, Nd or a noble gas.", "properties": {"valence offset": {"bar": "missed, with a mean error in a change of 0.92 eV, against a bar of 0.35 and 1.76 for predicting no change", "least_change_taken_as_resolved": "0.95 eV"}, "conduction offset": {"bar": "missed, with a mean error in a change of 0.70 eV, against a bar of 0.35 and 1.42 for predicting no change", "least_change_taken_as_resolved": "0.95 eV"}}}, "warnings": ["Nothing tests how far the two crystals would react in time, or whether this interface could be grown. Other faces, endings or oxygen contents can give very different values."], "substrate": {"formula": "Na3Sb", "space_group": "P6_3/mmc", "lattice_lengths_A": [5.298, 5.298, 9.427], "face": "(0001)", "cells_in_the_ending": 1, "outer_planes_before_relaxing": "Na, NaSb at 1.6 Å", "on_the_relaxed_bare_face": "each element's outermost atom lies at a depth of 0.0 Å for Na and 1.4 Å for Sb", "hse06_gap_eV": 0.89, "r2scan_rvv10_gap_without_spin_orbit_coupling_eV": 0.99, "spin_orbit_coupling_included": true, "bare_ionisation_energy_eV": 3.04, "bare_electron_affinity_eV": 2.15}, "film": {"formula": "BN", "space_group": "P6_3/mmc", "lattice_lengths_A": [2.502, 2.502, 6.471], "face": "(0001)", "cells_in_the_ending": 1, "outer_planes_before_relaxing": "BN, BN at 3.2 Å", "on_the_relaxed_bare_face": "each element's outermost atom lies at a depth of 0.0 Å for N and 0.0 Å for B", "note": "The lattice lengths are the unstrained crystal's, and the bare levels the strained film's.", "hse06_gap_eV": 5.52, "r2scan_rvv10_gap_without_spin_orbit_coupling_eV": 4.72, "spin_orbit_coupling_included": false, "bare_ionisation_energy_eV": 6.86, "bare_electron_affinity_eV": 1.34}, "fit": "13 cells of BN(0001) on 3 of Na₃Sb(0001), with [7-5-20] along [1-100], in 72.9 Å² and 216 atoms; the film is strained by +1.7% and +1.7% in the plane and +0.5% along its normal", "values": {"valence_offset_eV": -4.16, "conduction_offset_eV": 0.47, "work_of_separation_J_per_m2": 0.25, "shortest_distance_across_A": 2.8, "interface_dipole_eV": -0.35, "alignment": "straddling (type I), with the lower conduction edge in Na₃Sb and the higher valence edge in Na₃Sb"}, "standard_errors": {}, "definitions": {"valence_offset_eV": "The film's valence edge less the substrate's.", "conduction_offset_eV": "The film's conduction edge less the substrate's.", "work_of_separation_J_per_m2": "The energy to part the interface into two relaxed slabs, with the film still strained.", "shortest_distance_across_A": "The shortest distance between an atom of the substrate and one of the film.", "interface_dipole_eV": "How far joining raises the film's levels against the substrate's, from where a common vacuum level puts them."}, "search": ["the learned potential PET-MAD, with D3's dispersion, relaxed 32 placings, and has a work of separation of 0.29 J/m² for this one", "Na₃Sb ends, before relaxing and in one cell of its face, in Na, NaSb at 1.6 Å", "BN ends, before relaxing and in one cell of its face, in BN, BN at 3.2 Å"], "other_endings": [], "bonding": "shortest distance across 2.80 Å (N–Na, the film's atom first); contacts within 1.17 times their covalent radii and 0.7 Å of both atoms' shortest: B–Na 1.4 per nm² at 2.90 Å", "structure": {"cell_A": [[0.0, 9.177, 0.0], [-7.947, -4.588, 0.0], [0.0, 0.0, 56.0]], "symbols": "Na Na Sb Na Na Na Sb Na Na Na Sb Na Na Na Sb Na Na Na Sb Na Na Na Sb Na Na Na Sb Na Na Na Sb Na Na Na Sb Na Na Na Sb Na Na Na Sb Na Na Na Sb Na Na Na Sb Na Na Na Sb Na Na Na Sb Na B N B N B N B N B N B N B N B N B N B N B N B N B N B N B N B N B N B N B N B N B N B N B N B N B N B N B N B N B N B N B N B N B N B N B N B N B N B N B N B N B N B N B N B N B N B N B N B N B N B N B N B N B N B N B N B N B N B N B N B N B N B N B N B N B N B N B N B N B N B N B N B N B N B N B N B N B N B N", "substrate_atoms": 60, "positions_from_the_learned_potential_A": [[-5.29, 3.06, 7.4], [-5.29, 0.0, 8.95], [-2.65, 1.53, 8.79], [-5.3, 3.06, 10.46], [-2.65, 1.53, 11.98], [-5.3, 0.0, 13.55], [-5.3, 3.06, 13.55], [-2.65, 1.53, 15.12], [-5.3, 3.06, 16.7], [-5.3, 0.0, 18.26], [-2.65, 1.53, 18.26], [-5.3, 3.06, 19.83], [-2.65, 1.53, 21.41], [-5.3, 0.0, 22.98], [-5.3, 3.06, 22.98], [-2.66, 1.54, 24.57], [-5.34, 3.08, 26.12], [-5.29, 0.02, 27.64], [-2.65, 1.55, 27.69], [-5.23, 3.09, 29.2], [-7.94, -1.53, 7.4], [-7.94, 4.59, 8.95], [-5.3, -3.06, 8.79], [-7.95, -1.53, 10.46], [-5.3, -3.06, 11.98], [0.0, 0.0, 13.55], [-0.0, 3.06, 13.55], [-5.3, -3.06, 15.12], [-0.0, 3.06, 16.7], [0.0, 0.0, 18.26], [-5.3, -3.06, 18.26], [-0.0, 3.06, 19.83], [-5.3, -3.06, 21.41], [0.0, 0.0, 22.98], [-0.0, 3.06, 22.98], [-5.28, 6.12, 24.57], [-7.93, -1.56, 26.1], [-7.95, -4.57, 27.76], [-5.29, -3.04, 27.69], [-7.95, -1.44, 29.14], [-2.64, 7.65, 7.4], [-2.64, 4.59, 8.95], [-7.95, 1.53, 8.79], [-2.65, 7.65, 10.46], [-0.0, 6.12, 11.98], [-2.65, 4.59, 13.55], [-2.65, 7.65, 13.55], [-0.0, 6.12, 15.12], [-2.65, 7.65, 16.7], [-2.65, 4.59, 18.26], [-0.0, 6.12, 18.26], [-2.65, 7.65, 19.83], [-0.0, 6.12, 21.41], [-2.65, 4.59, 22.98], [-2.65, 7.65, 22.98], [-7.95, 1.52, 24.56], [-2.61, -1.48, 26.11], [-2.64, 4.6, 27.56], [-0.0, 6.13, 27.68], [-2.68, 7.58, 29.17], [-5.39, -0.43, 48.6], [-4.37, 0.63, 48.6], [-4.36, 0.64, 45.24], [-5.38, -0.41, 45.24], [-5.39, -0.41, 41.85], [-4.37, 0.65, 41.85], [-4.37, 0.65, 38.6], [-5.39, -0.41, 38.6], [-5.39, -0.43, 35.22], [-4.37, 0.63, 35.21], [-4.36, 0.62, 31.86], [-5.38, -0.44, 31.86], [-2.94, 0.28, 48.6], [-1.92, 1.33, 48.6], [-1.92, 1.35, 45.24], [-2.94, 0.29, 45.24], [-2.94, 0.29, 41.85], [-1.92, 1.35, 41.85], [-1.92, 1.35, 38.6], [-2.94, 0.29, 38.6], [-2.94, 0.27, 35.21], [-1.93, 1.33, 35.21], [-1.92, 1.33, 31.88], [-2.93, 0.27, 31.89], [-3.55, 6.98, 48.6], [-2.53, -1.14, 48.6], [-2.53, -1.12, 45.24], [-3.55, 7.0, 45.24], [-3.55, 7.0, 41.85], [-2.53, -1.12, 41.85], [-2.53, -1.12, 38.6], [-3.55, 7.0, 38.6], [-3.56, 6.98, 35.22], [-2.54, -1.14, 35.21], [-2.52, -1.14, 31.9], [-3.54, 6.98, 31.84], [-0.5, 0.98, 48.6], [-7.42, -2.55, 48.6], [-7.42, -2.53, 45.24], [-0.49, 1.0, 45.24], [-0.49, 1.0, 41.85], [-7.42, -2.53, 41.85], [-7.42, -2.53, 38.6], [-0.49, 1.0, 38.6], [-0.5, 0.98, 35.22], [-7.43, -2.55, 35.21], [-7.41, -2.56, 31.89], [-0.49, 0.97, 31.87], [-1.11, 7.69, 48.6], [-0.09, 8.75, 48.6], [-0.08, 8.76, 45.24], [-1.1, 7.7, 45.24], [-1.11, 7.7, 41.85], [-0.09, 8.76, 41.85], [-0.09, 8.76, 38.6], [-1.11, 7.7, 38.6], [-1.11, 7.69, 35.22], [-0.09, 8.75, 35.21], [-0.08, 8.74, 31.87], [-1.1, 7.68, 31.86], [-1.72, 5.22, 48.6], [-0.7, 6.28, 48.6], [-0.7, 6.29, 45.24], [-1.72, 5.23, 45.24], [-1.72, 5.23, 41.85], [-0.7, 6.29, 41.85], [-0.7, 6.29, 38.6], [-1.72, 5.23, 38.6], [-1.72, 5.22, 35.22], [-0.7, 6.28, 35.21], [-0.69, 6.26, 31.88], [-1.71, 5.21, 31.87], [-6.0, -2.9, 48.6], [-4.98, -1.84, 48.6], [-4.98, -1.83, 45.24], [-5.99, -2.88, 45.24], [-6.0, -2.88, 41.85], [-4.98, -1.82, 41.85], [-4.98, -1.82, 38.6], [-6.0, -2.88, 38.6], [-6.0, -2.9, 35.22], [-4.98, -1.84, 35.21], [-4.98, -1.85, 31.86], [-5.99, -2.91, 31.9], [-6.61, 3.8, 48.6], [-5.59, 4.86, 48.6], [-5.59, 4.88, 45.24], [-6.61, 3.82, 45.24], [-6.61, 3.82, 41.85], [-5.59, 4.88, 41.85], [-5.59, 4.88, 38.6], [-6.61, 3.82, 38.6], [-6.61, 3.8, 35.22], [-5.59, 4.86, 35.21], [-5.58, 4.86, 31.86], [-6.6, 3.8, 31.85], [-7.22, 1.33, 48.6], [-6.2, 2.39, 48.6], [-6.2, 2.41, 45.24], [-7.22, 1.35, 45.24], [-7.22, 1.35, 41.85], [-6.2, 2.41, 41.85], [-6.2, 2.41, 38.6], [-7.22, 1.35, 38.6], [-7.22, 1.33, 35.22], [-6.2, 2.39, 35.21], [-6.2, 2.38, 31.88], [-7.21, 1.33, 31.9], [-7.83, -1.14, 48.6], [-6.81, -0.08, 48.6], [-6.81, -0.06, 45.24], [-7.83, -1.12, 45.24], [-7.83, -1.12, 41.85], [-6.81, -0.06, 41.85], [-6.81, -0.06, 38.6], [-7.83, -1.12, 38.6], [-7.84, -1.14, 35.21], [-6.82, -0.08, 35.21], [-6.8, -0.08, 31.87], [-7.83, -1.14, 31.83], [-4.16, 4.51, 48.6], [-3.15, 5.57, 48.6], [-3.14, 5.58, 45.24], [-4.16, 4.53, 45.24], [-4.16, 4.53, 41.85], [-3.14, 5.59, 41.85], [-3.14, 5.59, 38.6], [-4.16, 4.53, 38.6], [-4.17, 4.51, 35.22], [-3.15, 5.57, 35.21], [-3.14, 5.56, 31.86], [-4.16, 4.5, 31.84], [-4.78, 2.04, 48.6], [-3.76, 3.1, 48.6], [-3.75, 3.11, 45.24], [-4.77, 2.06, 45.24], [-4.77, 2.06, 41.85], [-3.76, 3.12, 41.85], [-3.76, 3.12, 38.6], [-4.77, 2.06, 38.6], [-4.78, 2.04, 35.22], [-3.76, 3.1, 35.21], [-3.74, 3.09, 31.87], [-4.77, 2.03, 31.82], [-2.33, 2.75, 48.6], [-1.31, 3.81, 48.6], [-1.31, 3.82, 45.24], [-2.33, 2.76, 45.24], [-2.33, 2.76, 41.85], [-1.31, 3.82, 41.85], [-1.31, 3.82, 38.6], [-2.33, 2.76, 38.6], [-2.33, 2.75, 35.21], [-1.31, 3.8, 35.21], [-1.31, 3.8, 31.89], [-2.32, 2.74, 31.9]], "relaxed_positions_A": [[-5.29, 3.06, 7.4], [-5.29, 0.0, 8.95], [-2.65, 1.53, 8.79], [-5.3, 3.06, 10.46], [-2.65, 1.53, 11.98], [-5.3, 0.0, 13.55], [-5.3, 3.06, 13.55], [-2.65, 1.53, 15.12], [-5.3, 3.06, 16.7], [-5.3, 0.0, 18.26], [-2.65, 1.53, 18.26], [-5.3, 3.06, 19.83], [-2.65, 1.53, 21.41], [-5.3, 0.0, 22.98], [-5.3, 3.06, 22.98], [-2.67, 1.55, 24.58], [-5.35, 3.08, 26.08], [-5.3, 0.01, 27.6], [-2.65, 1.53, 27.76], [-5.24, 3.06, 29.12], [-7.94, -1.53, 7.4], [-7.94, 4.59, 8.95], [-5.3, -3.06, 8.79], [-7.95, -1.53, 10.46], [-5.3, -3.06, 11.98], [0.0, 0.0, 13.55], [0.0, 3.06, 13.55], [-5.3, -3.06, 15.12], [0.0, 3.06, 16.7], [0.0, 0.0, 18.26], [-5.3, -3.06, 18.26], [0.0, 3.06, 19.83], [-5.3, -3.06, 21.41], [0.0, 0.0, 22.98], [0.0, 3.06, 22.98], [-5.28, 6.12, 24.58], [-7.93, -1.58, 26.08], [-7.95, -4.58, 27.74], [-5.3, -3.06, 27.75], [-7.96, -1.46, 29.1], [-2.64, 7.65, 7.4], [-2.64, 4.59, 8.95], [-7.95, 1.53, 8.79], [-2.65, 7.65, 10.46], [0.0, 6.12, 11.98], [-2.65, 4.59, 13.55], [-2.65, 7.65, 13.55], [0.0, 6.12, 15.12], [-2.65, 7.65, 16.7], [-2.65, 4.59, 18.26], [0.0, 6.12, 18.26], [-2.65, 7.65, 19.83], [0.0, 6.12, 21.41], [-2.65, 4.59, 22.98], [-2.65, 7.65, 22.98], [-7.95, 1.51, 24.58], [-2.61, -1.48, 26.07], [-2.65, 4.59, 27.53], [-0.0, 6.13, 27.76], [-2.69, 7.59, 29.1], [-5.39, -0.45, 48.48], [-4.37, 0.61, 48.48], [-4.37, 0.63, 45.12], [-5.39, -0.43, 45.12], [-5.39, -0.43, 41.73], [-4.37, 0.63, 41.73], [-4.37, 0.63, 38.47], [-5.39, -0.43, 38.47], [-5.39, -0.43, 35.2], [-4.37, 0.63, 35.2], [-4.36, 0.62, 31.91], [-5.38, -0.43, 31.91], [-2.95, 0.26, 48.48], [-1.93, 1.32, 48.48], [-1.92, 1.33, 45.12], [-2.94, 0.28, 45.12], [-2.94, 0.28, 41.73], [-1.93, 1.34, 41.73], [-1.93, 1.34, 38.47], [-2.94, 0.28, 38.47], [-2.94, 0.28, 35.2], [-1.92, 1.33, 35.2], [-1.92, 1.33, 31.92], [-2.93, 0.27, 31.94], [-3.56, 6.97, 48.48], [-2.54, -1.15, 48.48], [-2.53, -1.14, 45.12], [-3.55, 6.98, 45.12], [-3.56, 6.98, 41.73], [-2.54, -1.13, 41.73], [-2.54, -1.13, 38.47], [-3.56, 6.98, 38.47], [-3.55, 6.98, 35.2], [-2.54, -1.14, 35.2], [-2.53, -1.13, 31.95], [-3.54, 6.98, 31.9], [-0.5, 0.97, 48.48], [-7.43, -2.56, 48.48], [-7.42, -2.55, 45.12], [-0.5, 0.98, 45.12], [-0.5, 0.98, 41.73], [-7.43, -2.55, 41.73], [-7.43, -2.55, 38.47], [-0.5, 0.98, 38.47], [-0.5, 0.98, 35.2], [-7.43, -2.55, 35.2], [-7.41, -2.56, 31.93], [-0.49, 0.98, 31.92], [-1.11, 7.67, 48.48], [-0.09, 8.73, 48.48], [-0.09, 8.75, 45.12], [-1.11, 7.69, 45.12], [-1.11, 7.69, 41.73], [-0.09, 8.75, 41.73], [-0.09, 8.75, 38.47], [-1.11, 7.69, 38.47], [-1.11, 7.69, 35.2], [-0.09, 8.75, 35.2], [-0.08, 8.74, 31.91], [-1.1, 7.69, 31.92], [-1.72, 5.2, 48.48], [-0.7, 6.26, 48.48], [-0.7, 6.28, 45.12], [-1.72, 5.22, 45.12], [-1.72, 5.22, 41.73], [-0.7, 6.28, 41.73], [-0.7, 6.28, 38.47], [-1.72, 5.22, 38.47], [-1.72, 5.22, 35.2], [-0.7, 6.28, 35.2], [-0.69, 6.27, 31.92], [-1.71, 5.21, 31.92], [-6.0, -2.92, 48.48], [-4.98, -1.86, 48.48], [-4.98, -1.84, 45.12], [-6.0, -2.9, 45.12], [-6.0, -2.9, 41.73], [-4.98, -1.84, 41.73], [-4.98, -1.84, 38.47], [-6.0, -2.9, 38.47], [-6.0, -2.9, 35.2], [-4.98, -1.84, 35.2], [-4.98, -1.85, 31.91], [-5.99, -2.9, 31.95], [-6.61, 3.79, 48.48], [-5.59, 4.85, 48.48], [-5.59, 4.86, 45.12], [-6.61, 3.81, 45.12], [-6.61, 3.81, 41.73], [-5.59, 4.87, 41.73], [-5.59, 4.87, 38.47], [-6.61, 3.81, 38.47], [-6.61, 3.81, 35.2], [-5.59, 4.86, 35.2], [-5.58, 4.87, 31.92], [-6.6, 3.8, 31.91], [-7.22, 1.32, 48.48], [-6.21, 2.38, 48.48], [-6.2, 2.39, 45.12], [-7.22, 1.34, 45.12], [-7.22, 1.34, 41.73], [-6.2, 2.4, 41.73], [-6.2, 2.4, 38.47], [-7.22, 1.34, 38.47], [-7.22, 1.33, 35.2], [-6.2, 2.39, 35.2], [-6.2, 2.39, 31.93], [-7.21, 1.33, 31.95], [-7.84, -1.15, 48.48], [-6.82, -0.09, 48.48], [-6.81, -0.08, 45.12], [-7.83, -1.13, 45.12], [-7.83, -1.13, 41.73], [-6.82, -0.07, 41.73], [-6.82, -0.07, 38.47], [-7.83, -1.13, 38.47], [-7.83, -1.14, 35.2], [-6.82, -0.08, 35.2], [-6.8, -0.07, 31.91], [-7.82, -1.14, 31.88], [-4.17, 4.5, 48.48], [-3.15, 5.56, 48.48], [-3.15, 5.57, 45.12], [-4.16, 4.51, 45.12], [-4.17, 4.51, 41.73], [-3.15, 5.57, 41.73], [-3.15, 5.57, 38.47], [-4.17, 4.51, 38.47], [-4.17, 4.51, 35.2], [-3.15, 5.57, 35.2], [-3.14, 5.56, 31.91], [-4.16, 4.51, 31.91], [-4.78, 2.03, 48.48], [-3.76, 3.08, 48.48], [-3.76, 3.1, 45.12], [-4.78, 2.04, 45.12], [-4.78, 2.04, 41.73], [-3.76, 3.1, 41.73], [-3.76, 3.1, 38.47], [-4.78, 2.04, 38.47], [-4.78, 2.04, 35.2], [-3.76, 3.1, 35.2], [-3.74, 3.1, 31.93], [-4.77, 2.04, 31.9], [-2.33, 2.73, 48.48], [-1.32, 3.79, 48.48], [-1.31, 3.81, 45.12], [-2.33, 2.75, 45.12], [-2.33, 2.75, 41.73], [-1.31, 3.81, 41.73], [-1.31, 3.81, 38.47], [-2.33, 2.75, 38.47], [-2.33, 2.75, 35.2], [-1.31, 3.8, 35.2], [-1.31, 3.8, 31.92], [-2.32, 2.74, 31.94]], "largest_force_eV_per_A": 0.019}, "run_times": ["structure search with the learned potential PET-MAD and D3 (216 atoms): 1,061 s on 16 vCPUs (AMD EPYC).", "r²SCAN+rVV10 potentials and edges of a bulk crystal in our DFT code, 2 runs (4 to 8 atoms): 3 to 9 s each on 16 vCPUs (AMD EPYC).", "HSE06 band edges of a bulk crystal in our DFT code, 2 runs (4 to 8 atoms): 4 to 10 s each on 16 vCPUs (AMD EPYC).", "r²SCAN+rVV10 relaxation of a slab in our DFT code, 3 runs (60 to 216 atoms): 30 to 458 s each on 16 vCPUs (Intel Xeon).", "r²SCAN+rVV10 single point of a slab in our DFT code, 3 runs (60 to 216 atoms): 104 to 564 s each on 16 vCPUs (Intel Xeon)."]}